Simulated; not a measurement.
{"title": "Pt dissolved in Ti₃SiC₂", "series": ["Guests in Ti₃SiC₂, between the sites", "Guests in Ti₃SiC₂, on the C site", "Guests in Ti₃SiC₂, on the Si site", "Guests in Ti₃SiC₂, on the Ti site", "Pt in conducting carbides, between the sites", "Pt in conducting carbides, on a metal's site", "Pt in conducting carbides, on a non-metal's site"], "method": "Plane-wave PAW DFT in our DFT code, in a neutral periodic cell of the ideal crystal, of fixed size, at 0 K, with no zero-point energy or spin–orbit coupling. The learned potential PET-OMat-S 1.0 proposed starting structures, and gives none of the values. r²SCAN relaxed them with quicker settings: a 2×2×2 k-mesh, a smearing of 0.2 eV, coarser grids, larger cores for a host's late metals, and plane waves that fade out around 390 eV. r²SCAN's energies are single points at those structures, on a 6×6×4 mesh (interpolated from a coarser one) with that cutoff at 570 eV and a search for lower electronic and magnetic states, and are extrapolated from a smearing of 0.1 eV to none. PBEsol, RPBE and optB86b-vdW gave single points on the coarse mesh, with spin only where r²SCAN has moments and with those structures stretched to each one's own lattice, and take r²SCAN's correction for the mesh.", "definitions": "A solution energy is that of putting one guest atom in the crystal, and is positive where that costs energy. The guest comes from face-centred cubic Pt. A removed host atom joins its own pure element (hexagonal close-packed Ti; diamond-cubic Si; diamond), so energies for different sites aren't for one equilibrium. A relaxation volume is by how much the defect would swell the crystal at a fixed shape (which the bulk modulus also assumes), from the cell's pressure. The strain energy is roughly what that swelling would take off the solution energy, and hasn't been taken off.", "known_errors": "These solution energies haven't been checked against measurements. In tests, a final mesh 1.6 times as dense moved 9 solution energies by 0.03 eV on average (0.9% of their size, and 0.06 eV at most). Cells of twice the size moved 15 solution energies by 0.05 eV on average (1.4% of their size, and 0.19 eV at most). VASP in our DFT code's place moved 9 solution energies by 0.01 eV on average (0.3% of their size, and 0.03 eV at most).", "host": {"name": "Ti₃SiC₂", "structure": "layered MAX phase", "space_group": "P6_3/mmc (194)", "r²SCAN lattice constants, Å": [3.067, 3.067, 17.681], "r²SCAN bulk modulus, GPa": 193, "supercell": "192 sites, at least 12.27 Å from their images", "formation energy, eV per atom": {"r²SCAN": -0.97, "PBEsol": -0.93, "RPBE": -0.86, "optB86b-vdW": -0.93}, "r²SCAN mean Bader charges, e": {"Ti": 1.63, "Si": -1.05, "C": -1.92}}, "sites": {"on the Ti site": {"solution energy, eV": {"against pure Ti": {"r²SCAN": 2.78, "PBEsol": 2.7, "RPBE": 2.62, "optB86b-vdW": 2.73}}, "agreement": "r²SCAN, PBEsol, RPBE and optB86b-vdW put it from 2.62 to 2.78 eV, a spread of 6% of r²SCAN's value.", "in r²SCAN": {"guest's nearest atoms' distances, Å": {"C": [2.26, 2.26, 2.27], "Si": [2.52, 2.52, 2.52]}, "guest's Bader charge, e": -0.57, "guest's Bader volume, Å³": 18.4, "guest's moment, μB": 0.0, "relaxation volume, Å³": -1.0, "those distances in the perfect crystal, Å": {"C": [2.09, 2.09, 2.09], "Si": [2.7, 2.7, 2.7]}, "guest's distance from the site, Å": 0.27, "largest move of a host atom, Å": 0.06, "strain energy of the fixed cell, eV": 0.0, "atoms around the guest (x y z from it, Å)": "C 1.56 0.90 1.37; C 0.00 -1.80 1.37; C -1.56 0.90 1.37; Si -1.56 -0.90 -1.77; Si 0.00 1.80 -1.77; Si 1.56 -0.90 -1.77; Ti 1.52 -2.64 0.26; Ti 3.05 0.00 0.26; Ti -1.53 -2.64 0.26; Ti 1.53 2.64 0.27; Ti -3.06 0.00 0.26; Ti -1.53 2.64 0.26; Ti 1.52 -0.88 2.65; Ti -1.53 -0.88 2.65; Ti 0.00 1.76 2.65", "each Wyckoff site's energy over the lowest, with the quicker settings, eV": [["2a", 2.57], ["4f", 0.0]]}}, "on the Si site": {"solution energy, eV": {"against pure Si": {"r²SCAN": -0.13, "PBEsol": 0.4, "RPBE": 0.0, "optB86b-vdW": 0.22}}, "agreement": "r²SCAN, PBEsol, RPBE and optB86b-vdW put it from -0.13 to 0.40 eV, a spread of 408% of r²SCAN's value, and differ on its sign.", "in r²SCAN": {"guest's nearest atoms' distances, Å": {"Si": [2.75, 2.75, 2.78, 2.78, 2.79, 2.8], "Ti": [2.76, 2.76, 2.77, 2.77, 2.78, 2.78]}, "guest's Bader charge, e": -1.65, "guest's Bader volume, Å³": 22.3, "guest's moment, μB": 0.0, "relaxation volume, Å³": 6.6, "those distances in the perfect crystal, Å": {"Ti": [2.7, 2.7, 2.7, 2.7, 2.7, 2.7], "Si": [3.07, 3.07, 3.07, 3.07, 3.07, 3.07]}, "guest's distance from the site, Å": 0.02, "largest move of a host atom, Å": 0.31, "strain energy of the fixed cell, eV": 0.01, "atoms around the guest (x y z from it, Å)": "Si -2.75 -0.03 0.00; Si -1.34 2.40 0.00; Ti -1.49 0.87 2.15; Ti -1.49 0.87 -2.15; Ti 0.02 -1.76 2.15; Ti 0.02 -1.76 -2.15; Si -1.37 -2.41 0.00; Ti 1.54 0.87 -2.15; Ti 1.54 0.87 2.15; Si 1.42 -2.39 0.00; Si 1.41 2.41 0.00; Si 2.80 -0.02 0.00"}}, "on the C site": {"solution energy, eV": {"against pure C": {"r²SCAN": 4.47, "PBEsol": 4.46, "RPBE": 4.19, "optB86b-vdW": 4.49}}, "agreement": "r²SCAN, PBEsol, RPBE and optB86b-vdW put it from 4.19 to 4.49 eV, a spread of 7% of r²SCAN's value.", "in r²SCAN": {"guest's nearest atoms' distances, Å": {"Ti": [2.41, 2.48, 2.49, 2.55, 2.56], "C": [2.45, 2.46], "Si": [3.02, 3.02]}, "guest's Bader charge, e": -1.3, "guest's Bader volume, Å³": 20.7, "guest's moment, μB": 0.0, "relaxation volume, Å³": 12.2, "those distances in the perfect crystal, Å": {"Ti": [2.09, 2.09, 2.09, 2.19, 2.19, 2.19]}, "guest's distance from the site, Å": 1.02, "largest move of a host atom, Å": 1.4, "strain energy of the fixed cell, eV": 0.04, "atoms around the guest (x y z from it, Å)": "Ti -1.53 -0.89 -1.64; C -2.37 0.38 0.53; C -0.86 -2.24 0.53; Ti 0.74 2.30 -0.55; Ti 2.37 -0.52 -0.55; Ti -0.89 1.36 1.97; Ti 0.73 -1.46 1.97; Si -0.75 1.37 -2.58; Si 0.82 -1.34 -2.58; Ti -2.32 2.14 -0.50; Ti 0.69 -3.08 -0.50; C -0.83 3.08 0.63; C 2.25 -2.26 0.63; Ti -2.34 -1.35 1.82; Ti 2.28 1.31 1.96; C -0.83 -0.48 3.16"}}, "added, as an interstitial": {"solution energy, eV": {"r²SCAN": -0.16, "PBEsol": 0.14, "RPBE": 0.03, "optB86b-vdW": 0.21}, "agreement": "r²SCAN, PBEsol, RPBE and optB86b-vdW put it from -0.16 to 0.21 eV, a spread of 231% of r²SCAN's value, and differ on its sign.", "in r²SCAN": {"form": "The guest lies off the sites, 1.07 Å from the nearest. Empty or shared site: Si (1.1 Å from the guest). An atom of Si (2.3 Å from the guest) lies off the sites, 2.31 Å from an atom of Si.", "guest's nearest atoms' distances, Å": {"Si": [2.31, 2.4, 2.51, 2.78], "Ti": [2.52, 2.52, 2.8, 2.8]}, "guest's Bader charge, e": -2.01, "guest's Bader volume, Å³": 23.0, "guest's moment, μB": 0.0, "relaxation volume, Å³": 14.3, "atoms around the guest (x y z from it, Å)": "Si 1.52 -1.74 0.00; Si -1.41 1.94 0.00; Si 1.84 1.71 0.00; Ti -1.30 -0.11 2.16; Ti -1.30 -0.11 -2.16; Si -2.58 -1.04 0.00; Ti 1.86 -0.14 2.09; Ti 1.86 -0.14 -2.09; Ti 0.26 2.48 2.05; Ti 0.26 2.48 -2.05; C 0.29 0.73 3.20; C 0.29 0.73 -3.20; Ti 0.28 -2.82 2.03; Ti 0.28 -2.82 -2.03", "strain energy of the fixed cell, eV": 0.05}}}, "run_times": ["r²SCAN relaxation of the perfect supercell, in our DFT code (192 atoms): 189 s on 16 vCPUs (AMD EPYC).", "r²SCAN single points at the full cutoff, on the fine mesh with a search for lower electronic states, and on the coarse mesh, in our DFT code, 7 runs (192 to 193 atoms): 70 to 85 s each on one H100.", "single points in PBEsol, RPBE, optB86b-vdW, in our DFT code, 5 runs (192 to 193 atoms): 15 to 39 s each on one H100.", "relaxations of a reference crystal or molecule in each functional, in our DFT code, 10 runs (1 to 12 atoms): 9 to 50 s each on 8 vCPUs (AMD EPYC, AMD EPYC 9755, Intel Xeon 6975P-C).", "a search for single sites' forms with the learned potential PET-OMat-S 1.0, which only proposes structures, 3 runs (192 atoms): 93 to 200 s each on 4 vCPUs (AMD EPYC, Intel Xeon).", "r²SCAN relaxations of one site, in our DFT code, 3 runs (192 atoms): 430 to 690 s each on 8 vCPUs (AMD EPYC 9755).", "a search for forms and paths with the learned potential PET-OMat-S 1.0, which only proposes structures (193 atoms): 2,958 s on 8 vCPUs (AMD EPYC).", "a stretch of the search for the lowest path, which is many r²SCAN relaxations and elastic bands, in our DFT code (193 atoms): 604 s on one H100."]}